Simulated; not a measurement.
{"series": "The 180° wall on (010), with the tetragonal pattern reversed and the polar layers in register, which is locally Pbca, moving so that the threefold oxygens pass through the cations' plane, into the next tetrahedron along c, in HfO₂, with a vacancy of O, with a charge of +2, at (0.25, 0.25, 0.25) of the non-polar parent's cell", "what_changes": "the biaxial strain", "about": "These values are gathered from the members' own records, and the series may have further members that aren't given here. A pair of members is compared in the methods that have both. The methods disagree on it if two put it in opposite orders, each by more than any stated margin, and it's otherwise too close to tell if one is within that margin. Signs are counted likewise. A percentage is null where the mean size is within the margin. Agreement between methods doesn't show that they're right.", "quantities": [{"quantity": "the defect's binding energy to the wall, in eV", "methods_and_checks": ["Plane-wave PAW DFT at 0 K in the DFT code. The structures are r²SCAN+rVV10's, and the other methods are single points on those, scaled to their own lattices. No measured binding energy was found. In cells of 1.5 to 2.25 times the area, those of 54 cases in wurtzites changed on average by 7% of their mean size (one more took another form), three in PbTiO₃ by 27% and nine in HfO₂ by 23%."], "members": [{"member": "0%", "r²SCAN": -0.003, "PBEsol": -0.003, "LDA": -0.005, "HSE06": -0.002}, {"member": "+1%", "PBEsol": 0.0, "LDA": -0.002, "HSE06": 0.002}]}, {"quantity": "the barrier of the step through the defect, as the mean of its two directions, less the clean wall's, in eV", "methods_and_checks": ["Plane-wave PAW DFT at 0 K in the DFT code. The structures are r²SCAN+rVV10's, and the other methods are single points on those, scaled to their own lattices. These barriers are for a periodic cell, and none has been checked against a measurement. In AlN eight defects' effects on one changed by 100% of their mean size, on average, in a cell of twice the area."], "members": [{"member": "0%", "r²SCAN+rVV10": 0.491, "r²SCAN": 0.506, "PBEsol": 0.428, "LDA": 0.405, "HSE06": 0.513}, {"member": "+1%", "r²SCAN+rVV10": 0.457, "r²SCAN": 0.471, "PBEsol": 0.396, "LDA": 0.37, "HSE06": 0.474}], "agreement": {"margin": 0.02, "all methods": {"on_each_member's_sign": {"agree": 2, "disagree": 0}, "on_each_pair's_order": {"agree": 1, "disagree": 0}}, "r²SCAN against r²SCAN+rVV10": {"on_each_member's_sign": {"agree": 2, "disagree": 0}, "on_each_pair's_order": {"agree": 1, "disagree": 0}, "mean_difference": 0.0145, "mean_absolute_difference_as_percent_of_the_mean_size": 3.1, "mean_absolute_difference_in_changes_between_members_as_percent_of_their_mean_size": 2.9}, "PBEsol against r²SCAN+rVV10": {"on_each_member's_sign": {"agree": 2, "disagree": 0}, "on_each_pair's_order": {"agree": 1, "disagree": 0}, "mean_difference": -0.062, "mean_absolute_difference_as_percent_of_the_mean_size": 13.1, "mean_absolute_difference_in_changes_between_members_as_percent_of_their_mean_size": 5.9}, "LDA against r²SCAN+rVV10": {"on_each_member's_sign": {"agree": 2, "disagree": 0}, "on_each_pair's_order": {"agree": 1, "disagree": 0}, "mean_difference": -0.0865, "mean_absolute_difference_as_percent_of_the_mean_size": 18.2, "mean_absolute_difference_in_changes_between_members_as_percent_of_their_mean_size": 2.9}, "HSE06 against r²SCAN+rVV10": {"on_each_member's_sign": {"agree": 2, "disagree": 0}, "on_each_pair's_order": {"agree": 1, "disagree": 0}, "mean_difference": 0.0195, "mean_absolute_difference_as_percent_of_the_mean_size": 4.1, "mean_absolute_difference_in_changes_between_members_as_percent_of_their_mean_size": 14.7}}}, {"quantity": "the highest climb to pass the defect, in the harder direction, less the clean wall's barrier, in eV", "methods_and_checks": ["Plane-wave PAW DFT at 0 K in the DFT code. The structures are r²SCAN+rVV10's, and the other methods are single points on those, scaled to their own lattices. These barriers are for a periodic cell, and none has been checked against a measurement. In AlN eight defects' effects on one changed by 100% of their mean size, on average, in a cell of twice the area."], "members": [{"member": "0%", "r²SCAN+rVV10": 0.57, "r²SCAN": 0.585, "PBEsol": 0.512, "LDA": 0.5, "HSE06": 0.602}, {"member": "+1%", "r²SCAN+rVV10": 0.516, "r²SCAN": 0.533, "PBEsol": 0.46, "LDA": 0.441, "HSE06": 0.544}], "agreement": {"margin": 0.02, "all methods": {"on_each_member's_sign": {"agree": 2, "disagree": 0}, "on_each_pair's_order": {"agree": 1, "disagree": 0}}, "r²SCAN against r²SCAN+rVV10": {"on_each_member's_sign": {"agree": 2, "disagree": 0}, "on_each_pair's_order": {"agree": 1, "disagree": 0}, "mean_difference": 0.016, "mean_absolute_difference_as_percent_of_the_mean_size": 2.9, "mean_absolute_difference_in_changes_between_members_as_percent_of_their_mean_size": 3.7}, "PBEsol against r²SCAN+rVV10": {"on_each_member's_sign": {"agree": 2, "disagree": 0}, "on_each_pair's_order": {"agree": 1, "disagree": 0}, "mean_difference": -0.057, "mean_absolute_difference_as_percent_of_the_mean_size": 10.5, "mean_absolute_difference_in_changes_between_members_as_percent_of_their_mean_size": 3.7}, "LDA against r²SCAN+rVV10": {"on_each_member's_sign": {"agree": 2, "disagree": 0}, "on_each_pair's_order": {"agree": 1, "disagree": 0}, "mean_difference": -0.0725, "mean_absolute_difference_as_percent_of_the_mean_size": 13.4, "mean_absolute_difference_in_changes_between_members_as_percent_of_their_mean_size": 9.3}, "HSE06 against r²SCAN+rVV10": {"on_each_member's_sign": {"agree": 2, "disagree": 0}, "on_each_pair's_order": {"agree": 1, "disagree": 0}, "mean_difference": 0.03, "mean_absolute_difference_as_percent_of_the_mean_size": 5.5, "mean_absolute_difference_in_changes_between_members_as_percent_of_their_mean_size": 7.4}}}]}